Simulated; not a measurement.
{"property": "segregation of a dopant, solute or vacancy to a planar fault", "host": "Al3Sc", "host_structure": "L1₂", "fault": "antiphase boundary on (1 1 1), with a shift of 1/2[1 -1 0]", "guest": "Ti on a site of Sc", "series": ["Guests on sites of Sc at the antiphase boundary on (1 1 1), with a shift of 1/2[1 -1 0] in L1₂ Al3Sc"], "definition": "A segregation energy is that of the cell with the guest at a site, less that with it at the reference, 10.6 Å from the fault's middle. A negative one means that the fault binds the guest.", "method": "r²SCAN, with plane waves and PAW, in a fixed periodic cell of 120 sites, in which the faults lie 24 Å apart and the guest 10.0 Å from its images. The learned potential PET-MAD, which knows no charge, relaxed 15 starts, with the guest or its neighbours pushed off each site. r²SCAN relaxed every atom, from each ideal site, keeping each start's symmetry. The plane waves faded out smoothly about a cutoff of 360 eV, with Gaussian smearing of 0.2 eV, and energies are taken to zero width. It was relaxed on 3×3×1 k-points, and its energy is on 7×7×2. The DFT code's search for lower electronic states ran on each final structure, on the coarser mesh, and included magnetic ones. PBEsol and RPBE repeated the main sites as single points on r²SCAN's structures, at 330 and 330 eV. The structures were scaled by 0.996 for PBEsol and 1.013 for RPBE, which brings the pure host to that functional's own volume. There is no spin–orbit coupling, and no vibration or temperature. Neighbours are listed out to 3.53 Å, or to 1.22 times the nearest one's distance if that is more.", "known_errors": "These segregation energies haven't been checked against measurements. Wider or longer cells, or denser k-meshes, moved the energies of ten substitutional solutes in nonmagnetic elemental metals by 0.005 eV (5%) on average, and at most by 0.02. Larger cells weren't tried in compounds. A search with three times the starts and no symmetry changed one of 13 cases drawn at random, none of them an interstitial, by over 0.01 eV. That was Ni in TiN, by 0.06, which can leave its site in several directions. A metal's expansion is an estimate, corrected by the finer mesh's stress and a guessed stiffness, and can differ by 0.05 Å from its relaxed structure's.", "doubts": ["Some of these results are doubtful; see the notes after them."], "segregation_energy_on_the_site_nearest_the_fault's_middle_eV": {"r2SCAN": -0.256, "PBEsol": -0.243, "RPBE": -0.221}, "agreement": "The methods agree on the sign. They span 0.035, or 15% of their mean size.", "sites": [{"height_ang": -1.25, "segregation_energy_eV": {"r2SCAN": -0.256, "PBEsol": -0.243, "RPBE": -0.221}, "r2SCAN": {"without_the_guest": {"neighbours_ang": "1 Al at 2.818, 2 Al at 2.831, 4 Al at 2.893, 2 Al at 2.902, 2 Al at 3.035, 1 Sc at 3.129", "bader_charge_e": 1.25}, "neighbours_ang": "1 Al at 2.733, 2 Al at 2.758, 2 Al at 2.846, 4 Al at 2.860, 2 Al at 3.023, 1 Sc at 3.134", "move_off_the_site_ang": 0.05, "bader_charge_e": 0.89, "segregation_on_the_coarser_mesh_eV": -0.26}}, {"height_ang": -3.52, "segregation_energy_eV": {"r2SCAN": 0.003, "PBEsol": -0.009, "RPBE": -0.002}, "r2SCAN": {"without_the_guest": {"neighbours_ang": "6 Al at 2.890, 3 Al at 2.907, 1 Al at 2.928, 2 Al at 2.985", "bader_charge_e": 1.28}, "neighbours_ang": "1 Al at 2.827, 2 Al at 2.832, 4 Al at 2.851, 2 Al at 2.856, 1 Al at 2.894, 2 Al at 2.969", "move_off_the_site_ang": 0.05, "bader_charge_e": 0.96, "segregation_on_the_coarser_mesh_eV": 0.004}}, {"height_ang": -5.89, "segregation_energy_eV": {"r2SCAN": 0.014}, "r2SCAN": {"without_the_guest": {"neighbours_ang": "1 Al at 2.880, 6 Al at 2.888, 2 Al at 2.891, 3 Al at 2.903", "bader_charge_e": 1.27}, "neighbours_ang": "1 Al at 2.827, 2 Al at 2.842, 4 Al at 2.856, 4 Al at 2.862, 1 Al at 2.868", "move_off_the_site_ang": 0.01, "bader_charge_e": 0.95, "segregation_on_the_coarser_mesh_eV": 0.007}}, {"height_ang": -8.27, "segregation_energy_eV": {"r2SCAN": -0.034}, "r2SCAN": {"without_the_guest": {"neighbours_ang": "3 Al at 2.883, 6 Al at 2.890, 3 Al at 2.900", "bader_charge_e": 1.26}, "neighbours_ang": "3 Al at 2.836, 7 Al at 2.856, 2 Al at 2.862", "move_off_the_site_ang": 0.01, "bader_charge_e": 0.94, "segregation_on_the_coarser_mesh_eV": -0.042}}, {"height_ang": -10.63, "role": "the reference", "stands_at_eV": 0.0, "r2SCAN": {"without_the_guest": {"neighbours_ang": "9 Al at 2.890, 3 Al at 2.895", "bader_charge_e": 1.26}, "neighbours_ang": "3 Al at 2.847, 9 Al at 2.856", "move_off_the_site_ang": 0.0, "bader_charge_e": 0.94}}], "change_in_the_fault's_energy_for_each_percent_of_those_sites_mJ_per_m2": {"about": "It's an estimate for dilute guests spread at random, with no segregation. One part sums the energies on the 6 atomic planes of Sc nearest the fault, and is uncertain by about 1.1, from the reference alone. The other is from the fault's own stress, as each per cent changes the lattice by −0.033%, taken as alike along all axes.", "r2SCAN": -2.6, "its_parts": {"from_the_sites": -2.6, "from_the_lattice": 0.1}}, "relaxation_volume_at_the_reference_from_the_cell's_pressure_r2SCAN_ang3": -6.7, "clean_fault_r2SCAN": {"energy_mJ_per_m2": 603, "expansion_along_the_normal_ang": 0.19, "volume_for_each_site_ang3": 17.22}, "perfect_crystal_r2SCAN": {"space_group": "Pm-3m (221)", "unstrained_cell_to_which_the_indices_refer": {"a_ang": 4.087, "b_ang": 4.087, "c_ang": 4.087, "alpha": 90.0, "beta": 90.0, "gamma": 90.0}, "bulk_modulus_at_fixed_shape_and_sites_GPa": 94}, "structures_r2SCAN": {"about": "The atoms are those nearest the guest, in Å from it, with z along the fault's normal.", "cell_ang": [[8.669, -5.005, 0.0], [0.0, 10.01, 0.0], [-1.324, -0.765, 23.814]], "at_a_height_of_-1.25_ang": ["Ti 0.000 0.000 0.000", "Al 1.421 0.820 -2.187", "Al -1.457 0.815 -2.195", "Al -0.023 -1.669 -2.195", "Al 1.409 -2.465 0.200", "Al -1.430 2.453 0.200", "Al -1.420 -2.468 0.244", "Al -2.848 0.004 0.244", "Al 2.850 0.004 0.242", "Al 1.429 2.466 0.242", "Al 1.497 -0.774 2.510", "Al 0.078 1.683 2.510", "Sc -1.358 -0.784 2.714", "Sc 2.873 -1.683 -2.221", "Sc -0.021 3.330 -2.221", "Sc -2.914 -1.682 -2.216", "Al 0.080 -3.307 2.609", "Al -2.824 1.723 2.609", "Al 2.985 1.724 2.604", "Al 1.415 -0.847 -4.587", "Al -0.026 1.649 -4.587", "Al -1.459 -0.842 -4.583", "Al 4.301 0.823 -2.215", "Al 2.863 3.313 -2.215", "Al -2.912 3.310 -2.215", "Al 1.411 -4.176 -2.215", "Al 4.322 2.495 0.193", "Al -4.340 2.504 0.246", "Al -0.001 -5.011 0.246", "Al -2.805 -3.292 2.546"], "at_the_reference": ["Ti 0.000 0.000 0.000", "Al 1.429 0.825 -2.320", "Al 0.001 -1.650 -2.321", "Al -1.428 0.825 -2.321", "Al -1.427 -0.824 2.332", "Al 1.429 2.473 0.007", "Al 2.856 0.000 0.007", "Al 1.423 -0.824 2.335", "Al -0.002 1.645 2.335", "Al -1.429 -2.474 0.007", "Al 1.428 -2.474 0.007", "Al -2.857 -0.001 0.007", "Al -1.428 2.474 0.007", "Sc 2.893 1.670 2.354", "Sc -2.895 -1.672 -2.352", "Sc 2.896 -1.671 -2.352", "Sc 0.000 3.344 -2.352", "Sc -0.003 -3.345 2.354", "Sc -2.898 1.670 2.354", "Al 4.328 0.836 -2.345", "Al 2.888 3.330 -2.345", "Al 1.441 -4.166 -2.345", "Al -2.887 3.331 -2.345", "Al -1.443 -0.833 -4.710", "Al 1.448 -0.833 -4.713", "Al 0.003 1.670 -4.713", "Al -1.442 0.832 4.716", "Al 0.000 -1.665 4.716", "Al -1.446 4.167 2.361", "Al 2.886 -3.335 2.361"]}, "notes_on_the_results": {"doubts": ["The two farthest sites differ by 0.034 eV, or 13% of the largest energy near the fault, so the reference is that uncertain."]}, "run_times": ["r²SCAN relaxation of the perfect crystal, in the DFT code (4 atoms): 14 s on 8 vCPUs (AMD EPYC).", "a search of a boundary's structures on the learned potential PET-MAD (40 atoms): 36 s on 16 vCPUs (Intel Xeon).", "r²SCAN relaxation of a fault, with single points of it and of the perfect crystal, in the DFT code (40 atoms): 307 s on 16 vCPUs (AMD EPYC).", "a search of a guest's sites and forms on the learned potential PET-MAD (120 atoms): 54 s on 16 vCPUs (AMD EPYC).", "r²SCAN runs of the wide cell without a guest, in the DFT code, 2 runs (120 atoms): 79 to 313 s each on 16 vCPUs (Intel Xeon, Intel Xeon 6975P-C).", "r²SCAN relaxation and single point of a guest at one site, in the DFT code, 5 runs (120 atoms): 503 to 1,134 s each on 16 vCPUs (AMD EPYC 9755, Intel Xeon 6975P-C, Intel Xeon Platinum 8259CL).", "PBEsol search for the perfect crystal's volume, in the DFT code (4 atoms): 5 s on 8 vCPUs (AMD EPYC).", "PBEsol single points on r²SCAN's structures, in the DFT code, 3 runs (120 atoms): 151 to 298 s each on 16 vCPUs (AMD EPYC, AMD EPYC 9755, Intel Xeon 6975P-C).", "RPBE search for the perfect crystal's volume, in the DFT code (4 atoms): 6 s on 8 vCPUs (AMD EPYC).", "RPBE single points on r²SCAN's structures, in the DFT code, 3 runs (120 atoms): 192 to 211 s each on 16 vCPUs (AMD EPYC, Intel Xeon 6975P-C)."]}